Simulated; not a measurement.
{"series": "Selective deposition: each precursor on a layer of BuSH [butanethiol] on bare C54-TiSi₂(001)", "what_changes": "the precursor", "about": "These values are gathered from the members' own records, and the series may have further members that aren't given here. A pair of members is compared in the methods that have both. The methods disagree on it if two put it in opposite orders, each by more than any stated margin, and it's otherwise too close to tell if one is within that margin. Signs are counted likewise. A percentage is null where the mean size is within the margin. Agreement between methods doesn't show that they're right.", "quantities": [{"quantity": "the whole precursor's adsorption energy on the full layer, in eV", "methods_and_checks": ["Plane-wave PAW DFT on slabs in the DFT code. Learned potentials proposed the structures, r²SCAN+rVV10 converged them, and any other method is a single point on those. Energies have no zero-point terms. Each member has the fastest of its searched reactions, by transition-state theory at 250 °C and 10 Pa, so the sort can change along the series. A product can fall back until its by-product leaves, or until a further step uses it up, which is assumed to take a second. An H atom that splits off an arriving molecule on a metal is assumed not to return. The layer is one packing in a small periodic cell, on an ideal slab, and a missing molecule repeats in every cell. A real layer has a range of gaps, and boundaries and dirt, and can spread aside to make room. A co-reactant can also change it, as by hydrolysing a silane's remaining ligands. So these numbers don't say whether a real film grows. No barrier in a layer has been checked against a measurement. Forty cases on layers were searched again, from another seed and with twice the effort. In r²SCAN+rVV10, 76 bound states moved by 0.06 eV on average (5% of the binding), and three were lower by 0.2 to 0.9 eV. 126 reactions' tops moved by 0.15 eV (13% of their mean distance from the gas's level): 12 were lower by 0.2 to 1.3 eV, and 14 higher by 0.2 to 1.0. So the fastest rate at 250 °C moved over a hundredfold on 17 of 75 faces. Both searches share their potentials and their rules for sites, and can miss the same path. These are calculated steps on ideal slabs, and no forecast of whether or where a film grows, even where the methods agree. A rule that we built on such steps called 22 of 50 published cases of selective deposition rightly (44%), where always saying “no selectivity” gets 25."], "members": [{"member": "Hf(NMe₂)₄ [tetrakis(dimethylamido)hafnium]", "r²SCAN+rVV10": -0.59, "rev-vdW-DF2": -0.47, "optB88-vdW": -0.78}, {"member": "HfCl₄ [hafnium tetrachloride]", "r²SCAN+rVV10": -0.4, "rev-vdW-DF2": -0.36, "optB88-vdW": -0.56}]}, {"quantity": "the energy of the fastest reaction's top on the full layer, from the reactants, in eV", "methods_and_checks": ["Plane-wave PAW DFT on slabs in the DFT code. Learned potentials proposed the structures, r²SCAN+rVV10 converged them, and any other method is a single point on those. Energies have no zero-point terms. Each member has the fastest of its searched reactions, by transition-state theory at 250 °C and 10 Pa, so the sort can change along the series. A product can fall back until its by-product leaves, or until a further step uses it up, which is assumed to take a second. An H atom that splits off an arriving molecule on a metal is assumed not to return. The layer is one packing in a small periodic cell, on an ideal slab, and a missing molecule repeats in every cell. A real layer has a range of gaps, and boundaries and dirt, and can spread aside to make room. A co-reactant can also change it, as by hydrolysing a silane's remaining ligands. So these numbers don't say whether a real film grows. No barrier in a layer has been checked against a measurement. Forty cases on layers were searched again, from another seed and with twice the effort. In r²SCAN+rVV10, 76 bound states moved by 0.06 eV on average (5% of the binding), and three were lower by 0.2 to 0.9 eV. 126 reactions' tops moved by 0.15 eV (13% of their mean distance from the gas's level): 12 were lower by 0.2 to 1.3 eV, and 14 higher by 0.2 to 1.0. So the fastest rate at 250 °C moved over a hundredfold on 17 of 75 faces. Both searches share their potentials and their rules for sites, and can miss the same path. These are calculated steps on ideal slabs, and no forecast of whether or where a film grows, even where the methods agree. A rule that we built on such steps called 22 of 50 published cases of selective deposition rightly (44%), where always saying “no selectivity” gets 25."], "members": [{"member": "Hf(NMe₂)₄ [tetrakis(dimethylamido)hafnium]", "note": "Hf(NMe₂)₄ → C₈H₂₃HfN₄* + H*, by C–H scission. Its product has a HfC₈H₂₃N₄ with no bond to the face or the layer. Whether that would stay wasn't calculated.", "r²SCAN+rVV10": 2.74, "rev-vdW-DF2": 2.92, "optB88-vdW": 2.53}, {"member": "HfCl₄ [hafnium tetrachloride]", "note": "[C₄H₉S]* + HfCl₄ → Cl* + [C₄H₉S]HfCl₃, where the inhibitor's group is in square brackets. Its top is a constrained structure, and no saddle. Somewhere on its path other bonds changed too, or an inhibitor was pushed up.", "r²SCAN+rVV10": 2.03, "rev-vdW-DF2": 2.2, "optB88-vdW": 2.01}]}, {"quantity": "the whole precursor's adsorption energy on the layer with one molecule missing, in eV", "methods_and_checks": ["Plane-wave PAW DFT on slabs in the DFT code. Learned potentials proposed the structures, r²SCAN+rVV10 converged them, and any other method is a single point on those. Energies have no zero-point terms. Each member has the fastest of its searched reactions, by transition-state theory at 250 °C and 10 Pa, so the sort can change along the series. A product can fall back until its by-product leaves, or until a further step uses it up, which is assumed to take a second. An H atom that splits off an arriving molecule on a metal is assumed not to return. The layer is one packing in a small periodic cell, on an ideal slab, and a missing molecule repeats in every cell. A real layer has a range of gaps, and boundaries and dirt, and can spread aside to make room. A co-reactant can also change it, as by hydrolysing a silane's remaining ligands. So these numbers don't say whether a real film grows. No barrier in a layer has been checked against a measurement. Forty cases on layers were searched again, from another seed and with twice the effort. In r²SCAN+rVV10, 76 bound states moved by 0.06 eV on average (5% of the binding), and three were lower by 0.2 to 0.9 eV. 126 reactions' tops moved by 0.15 eV (13% of their mean distance from the gas's level): 12 were lower by 0.2 to 1.3 eV, and 14 higher by 0.2 to 1.0. So the fastest rate at 250 °C moved over a hundredfold on 17 of 75 faces. Both searches share their potentials and their rules for sites, and can miss the same path. These are calculated steps on ideal slabs, and no forecast of whether or where a film grows, even where the methods agree. A rule that we built on such steps called 22 of 50 published cases of selective deposition rightly (44%), where always saying “no selectivity” gets 25."], "members": [{"member": "Hf(NMe₂)₄ [tetrakis(dimethylamido)hafnium]", "r²SCAN+rVV10": -0.69, "rev-vdW-DF2": -0.57, "optB88-vdW": -0.91}, {"member": "HfCl₄ [hafnium tetrachloride]", "note": "It binds more strongly beyond a barrier to its entry.", "r²SCAN+rVV10": -0.4, "rev-vdW-DF2": -0.32, "optB88-vdW": -0.5}]}, {"quantity": "the energy of the fastest reaction's top on the layer with one molecule missing, from the reactants, in eV", "methods_and_checks": ["Plane-wave PAW DFT on slabs in the DFT code. Learned potentials proposed the structures, r²SCAN+rVV10 converged them, and any other method is a single point on those. Energies have no zero-point terms. Each member has the fastest of its searched reactions, by transition-state theory at 250 °C and 10 Pa, so the sort can change along the series. A product can fall back until its by-product leaves, or until a further step uses it up, which is assumed to take a second. An H atom that splits off an arriving molecule on a metal is assumed not to return. The layer is one packing in a small periodic cell, on an ideal slab, and a missing molecule repeats in every cell. A real layer has a range of gaps, and boundaries and dirt, and can spread aside to make room. A co-reactant can also change it, as by hydrolysing a silane's remaining ligands. So these numbers don't say whether a real film grows. No barrier in a layer has been checked against a measurement. Forty cases on layers were searched again, from another seed and with twice the effort. In r²SCAN+rVV10, 76 bound states moved by 0.06 eV on average (5% of the binding), and three were lower by 0.2 to 0.9 eV. 126 reactions' tops moved by 0.15 eV (13% of their mean distance from the gas's level): 12 were lower by 0.2 to 1.3 eV, and 14 higher by 0.2 to 1.0. So the fastest rate at 250 °C moved over a hundredfold on 17 of 75 faces. Both searches share their potentials and their rules for sites, and can miss the same path. These are calculated steps on ideal slabs, and no forecast of whether or where a film grows, even where the methods agree. A rule that we built on such steps called 22 of 50 published cases of selective deposition rightly (44%), where always saying “no selectivity” gets 25."], "members": [{"member": "Hf(NMe₂)₄ [tetrakis(dimethylamido)hafnium]", "note": "Hf(NMe₂)₄ → C₈H₂₃HfN₄* + H*, by C–H scission. Its product has a HfC₈H₂₃N₄ with no bond to the face or the layer. Whether that would stay wasn't calculated. Somewhere on its path other bonds changed too, or an inhibitor was pushed up.", "r²SCAN+rVV10": 1.48, "rev-vdW-DF2": 1.63, "optB88-vdW": 1.2}, {"member": "HfCl₄ [hafnium tetrachloride]", "note": "[C₄H₉S]* + HfCl₄ → Cl* + [C₄H₉S]HfCl₃, where the inhibitor's group is in square brackets. Its top is a constrained structure, and no saddle. Somewhere on its path other bonds changed too, or an inhibitor was pushed up. Its products apart lie higher still.", "r²SCAN+rVV10": -0.14, "rev-vdW-DF2": 0.03, "optB88-vdW": -0.07}]}]}